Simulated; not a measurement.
{"formula": "SrAl2(P2O7)2", "space_group": "P-1", "property": "effective masses", "method": {"name": "r²SCAN without spin–orbit coupling or phonons, as the bare bands' conductivity masses, averaged over each edge's carriers at 300 K", "program": "The DFT code and BoltzTraP2 26.3.1", "known_error": "We have no test on bands as narrow as its holes', whose masses depend strongly on the functional, and whose real carriers often hop as small polarons, while in our tests the electrons' masses of 12 semiconductors were 8% off HSE06's."}, "notes": ["A carrier's mass is the harmonic mean over directions.", "The distance to the next band is the least at one k-point, among the states within 0.1 eV of the edge.", "Coordinates of k are in the reciprocal axes of the conventional cell.", "The remaining notes are on the crystal's structure and ground state.", "The gap in r²SCAN is typically 20 to 30% too narrow, by our tests."], "structure": {"cell": {"a": 4.694, "b": 6.964, "c": 7.624, "alpha": 89.66, "beta": 87.01, "gamma": 74.29}, "sites": [["Sr", "1a", 0, 0, 0], ["Al", "1b", 0, 0, 0.5], ["Al", "1e", 0.5, 0.5, 0], ["P", "2i", 0.0257, 0.3796, 0.2474], ["P", "2i", 0.3875, 0.2333, 0.6946], ["O", "2i", 0.0937, 0.1845, 0.3436], ["O", "2i", 0.1407, 0.6434, 0.916], ["O", "2i", 0.1803, 0.0976, 0.6953], ["O", "2i", 0.1987, 0.451, 0.6364], ["O", "2i", 0.3023, 0.442, 0.2011], ["O", "2i", 0.358, 0.8205, 0.4378], ["O", "2i", 0.4762, 0.2502, 0.8851]], "relaxed_in": "r²SCAN", "starting_structure": "a guess, made by putting other elements into another crystal's structure, and relaxing or resizing it with learned potentials"}, "values": {"electron_mass_mₑ": 0.65, "electron_masses_by_direction_mₑ": {"at 8° from a": 0.55, "at 12° from the normal to the ac plane": 0.66, "at 10° from the normal to the ab plane": 0.79}, "electron_density_of_states_mass_mₑ": 0.64, "effective_density_of_conduction_states_at_300_K_per_cm3": 1.3e+19, "conduction_bottom_at": "Γ", "distance_to_the_next_conduction_band_eV": 1.5, "hole_mass_mₑ": 6.7, "hole_masses_by_direction_mₑ": {"at 6° from a": 3.0, "at 6° from [01−1]": 12, "at 10° from [011]": 30}, "hole_density_of_states_mass_mₑ": 9.0, "effective_density_of_valence_states_at_300_K_per_cm3": 6.8e+20, "valence_top_at": "near k = (−0.04, 0.27, 0.31)", "distance_to_the_next_valence_band_eV": 0.04}, "ground_state": {"method": "r²SCAN", "program": "dft", "energy_above_hull_meV_per_atom": 0, "magnetic_order": "none"}, "run_times": {"this_property": ["r²SCAN single point with band energies, 5 runs (21 atoms, 40 k-points): from 9 s (bands at 263 k-points) to 39 s (bands at 320 k-points) on 16 vCPUs, summing to 86 s.", "r²SCAN single point with band energies (21 atoms, 40 k-points, bands at 1 k-point): 11 s on 4 vCPUs (AMD EPYC).", "BoltzTraP2, band interpolation and Boltzmann transport (21 atoms, 5 bands, 621 irreducible k-points): 6 s on 4 vCPUs (Intel Xeon).", "Together these used 24 vCPU-minutes."]}}